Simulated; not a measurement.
{"property": "segregation of a dopant, solute or vacancy to a planar fault", "host": "AlN", "host_structure": "zinc-blende", "fault": "intrinsic stacking fault on (1 1 1)", "guest": "interstitial Na, at a charge of +1", "series": ["Interstitials at the intrinsic stacking fault on (1 1 1) in zinc-blende AlN"], "definition": "A segregation energy is that of the cell with the guest at a site, less that with it at the reference, 13.5 Å from the fault's middle. A negative one means that the fault binds the guest. The cell has a uniform background of opposite charge, and no free carriers. The record is for this charge alone, which needn't be the stable one. The fault is polar: in r²SCAN an electron's potential energy steps by +0.516 eV across it, as the height rises towards the cation face. So a positive guest lies 0.516 eV higher anywhere below the fault, until free carriers screen the step. Its energies are shifted to count from the crystal on the other side, with the repeated cell's own field taken out. Every method takes r²SCAN's step, so they agree more than they otherwise would. ", "method": "r²SCAN in VASP 6.6.1, with plane waves and PAW, in a fixed periodic cell of 264 sites, in which the faults lie 28 Å apart and the guest 10.7 Å from its images. The learned potential PET-MAD, which knows no charge, relaxed 37 starts, in the empty spheres and bonds near the fault and far from it. r²SCAN relaxed every atom from 19 starts, among them the potential's lowest forms, shaken and without symmetry. It took the PAW files N, Al and Na_pv, and our own optimiser moved the atoms. Any Bader charges are critic2's, on VASP's grid, and any moments are within the PAW spheres. The plane waves had a cutoff of 500 eV, with Gaussian smearing of 0.01 eV, and energies are taken to zero width. The k-mesh was 2×2×1, shifted off Γ. Each final structure was run with and without spin, unless it had closed shells and a gap of over 0.4 eV, and the lower state kept. HSE06 and PBEsol repeated the main sites as single points on r²SCAN's structures, at 500 and 500 eV. The structures were scaled by 1.002 for PBEsol, which brings the pure host to that functional's own volume. HSE06 began from r²SCAN's spin, at the one k-point (¼, ¼, ¼) and with a coarser grid for the orbitals, and its energies add r²SCAN's change from those to its own mesh and grid. There is no spin–orbit coupling, and no vibration or temperature. Neighbours are listed out to 2.31 Å, or to 1.22 times the nearest one's distance if that is more. The clean fault's and the perfect crystal's values are from smaller cells, with their own meshes and cutoffs. VASP's warning BRMIX is harmless where it comes from starting a charged cell with neutral atoms' densities.", "known_errors": "No segregation energy has been checked against a measurement. Wider or longer cells moved ten guests' energies by 0.003 eV (3%) on average, and at most by 0.019. A search with about three times the starts, and harder shakes, changed one of 32 cases drawn at random by over 0.01 eV: an interstitial H, by 0.08. None of those guests had a lone pair. Any checks and tests that are quoted were made in another program, our DFT code, on like cells. On 33 cases in semiconductors, the two programs' segregation energies differed on average by 0.005 eV (2%) in r²SCAN and 0.004 (2%) in HSE06, and at most by 0.04 of 1.5 eV.", "segregation_energy_on_the_lowest_site_found_in_the_fault's_own_layers_eV": {"r2SCAN": -1.035, "HSE06": -1.027, "PBEsol": -1.003}, "agreement": "The methods agree on the sign. They span 0.032, or 3% of their mean size.", "sites": [{"height_ang": 1.16, "segregation_energy_eV": {"r2SCAN": -1.035, "HSE06": -1.027, "PBEsol": -1.003}, "r2SCAN": {"neighbours_ang": "3 N at 2.089, 3 Al at 2.190, 3 N at 2.293, 3 Al at 2.519", "bader_charge_e": 0.7, "gap_on_a_mesh_that_misses_the_band_edges_eV": 4.22}}, {"height_ang": -1.35, "segregation_energy_eV": {"r2SCAN": -0.788}, "r2SCAN": {"neighbours_ang": "3 N at 2.092, 3 Al at 2.185, 3 N at 2.295, 3 Al at 2.526", "bader_charge_e": 0.7, "gap_on_a_mesh_that_misses_the_band_edges_eV": 4.08}}, {"height_ang": 3.46, "segregation_energy_eV": {"r2SCAN": 0.036}, "r2SCAN": {"neighbours_ang": "1 Al at 2.115, 3 Al at 2.134, 3 N at 2.175, 3 N at 2.191", "bader_charge_e": 0.7, "gap_on_a_mesh_that_misses_the_band_edges_eV": 4.26}}, {"height_ang": -3.47, "segregation_energy_eV": {"r2SCAN": 0.605}, "r2SCAN": {"neighbours_ang": "4 N at 1.973, 3 Al at 2.346, 3 Al at 2.351", "bader_charge_e": 0.7, "gap_on_a_mesh_that_misses_the_band_edges_eV": 3.94}}, {"height_ang": 4.07, "segregation_energy_eV": {"r2SCAN": 0.117}, "r2SCAN": {"neighbours_ang": "4 N at 1.972, 3 Al at 2.345, 3 Al at 2.353", "bader_charge_e": 0.7, "gap_on_a_mesh_that_misses_the_band_edges_eV": 4.25}}, {"height_ang": -4.09, "segregation_energy_eV": {"r2SCAN": 0.52}, "r2SCAN": {"neighbours_ang": "4 Al at 2.128, 6 N at 2.186", "bader_charge_e": 0.7, "gap_on_a_mesh_that_misses_the_band_edges_eV": 3.88}}, {"height_ang": 11.01, "segregation_energy_eV": {"r2SCAN": 0.003}, "r2SCAN": {"neighbours_ang": "4 Al at 2.128, 3 N at 2.184, 3 N at 2.190", "bader_charge_e": 0.7, "gap_on_a_mesh_that_misses_the_band_edges_eV": 4.0}}, {"height_ang": 11.62, "segregation_energy_eV": {"r2SCAN": 0.091}, "r2SCAN": {"neighbours_ang": "4 N at 1.974, 6 Al at 2.349", "bader_charge_e": 0.7, "gap_on_a_mesh_that_misses_the_band_edges_eV": 3.97}}, {"height_ang": 13.53, "role": "the reference", "stands_at_eV": 0.0, "r2SCAN": {"neighbours_ang": "1 Al at 2.125, 3 Al at 2.130, 3 N at 2.183, 3 N at 2.192", "bader_charge_e": 0.7, "gap_on_a_mesh_that_misses_the_band_edges_eV": 3.87}}, {"height_ang": -13.55, "segregation_energy_eV": {"r2SCAN": 0.605}, "r2SCAN": {"neighbours_ang": "4 N at 1.974, 6 Al at 2.349", "bader_charge_e": 0.7, "gap_on_a_mesh_that_misses_the_band_edges_eV": 3.86}}], "clean_fault_r2SCAN": {"energy_mJ_per_m2": -166, "expansion_along_the_normal_ang": -0.045, "volume_for_each_site_ang3": 10.4}, "perfect_crystal_r2SCAN": {"space_group": "F-43m (216)", "unstrained_cell_to_which_the_indices_refer": {"a_ang": 4.368, "b_ang": 4.368, "c_ang": 4.368, "alpha": 90.0, "beta": 90.0, "gamma": 90.0}, "bulk_modulus_at_fixed_shape_and_sites_GPa": 212, "unstrained_gap_on_its_own_denser_mesh_eV": 3.94}, "structures_r2SCAN": {"about": "The atoms are those nearest the guest, in Å from it, with z along the fault's normal.", "cell_ang": [[9.265, -5.349, 0.0], [0.0, 10.698, 0.0], [0.0, 0.0, 27.693]], "at_a_height_of_1.16_ang": ["Na 0.000 0.000 0.000", "N -1.577 -0.911 1.022", "N 0.001 1.822 1.022", "N 1.578 -0.911 1.021", "Al 0.001 1.970 -0.957", "Al -1.705 -0.985 -0.958", "Al 1.706 -0.984 -0.957", "N -1.527 0.882 -1.464", "N 1.529 0.882 -1.464", "N 0.000 -1.765 -1.464", "Al -1.602 0.925 1.710", "Al 0.001 -1.851 1.709", "Al 1.603 0.925 1.709"], "at_the_reference": ["Na 0.000 0.000 0.000", "Al 0.000 0.000 2.125", "Al -1.732 1.000 -0.735", "Al 0.000 -2.000 -0.734", "Al 1.733 0.999 -0.734", "N -1.548 0.894 1.254", "N 0.000 -1.788 1.253", "N 1.549 0.893 1.253", "N -1.540 -0.889 -1.282", "N 0.000 1.778 -1.282", "N 1.540 -0.889 -1.282"]}, "run_times": ["r²SCAN relaxation of the perfect crystal, in VASP (2 atoms): 113 s on 16 vCPUs (Intel Xeon).", "r²SCAN relaxation of a fault, with single points of it and of the perfect crystal, in VASP, 2 runs (22 to 40 atoms): 637 to 1,898 s each on 32 vCPUs (AMD EPYC, Intel Xeon).", "a search of a guest's sites and forms on the learned potential PET-MAD (264 atoms): 354 s on 16 vCPUs (AMD EPYC).", "r²SCAN runs of the wide cell without a guest, in VASP, 2 runs (264 atoms): 933 to 8,122 s each on 32 vCPUs (AMD EPYC).", "r²SCAN relaxation and single point of a guest at one site, in VASP, 19 runs (265 atoms): 3,473 to 13,369 s each on 32 vCPUs (AMD EPYC, Intel Xeon).", "HSE06 single points on r²SCAN's structures, in VASP, 2 runs (265 atoms): 3,076 to 6,247 s each on 32 vCPUs (AMD EPYC, Intel Xeon).", "PBEsol search for the perfect crystal's volume, in VASP (2 atoms): 26 s on 16 vCPUs (AMD EPYC).", "PBEsol single points on r²SCAN's structures, in VASP, 2 runs (265 atoms): 440 to 441 s each on 32 vCPUs (AMD EPYC)."]}